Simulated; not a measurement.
{"reaction": "CuCl + Si2H6 → Cu(SiH3)2Cl", "what": "Oxidative addition in the gas: the metal inserts into the Si–SiH3 bond of Si2H6.", "about": "One reaction of two uncharged molecules in the gas. The first is a precursor for atomic layer or chemical vapour deposition, a fragment of one or the product of its earlier exchanges, and the other a co-reactant, etchant, by-product or radical that it may meet. Such reactions run where doses overlap, and are only analogues of those on a surface. The reaction was listed by rule, so the same pair may react faster in another way, and its molecules may never have been made. Each is taken as a monomer, though some, such as BH3 and many of Al's, dimerise. Formulas show which atoms are joined, and no multiple bonds.", "method": {"program": "PySCF 2.15.1, in Gaussian basis sets with density fitting. Elements beyond Kr have scalar-relativistic core potentials, and lighter ones no relativity.", "search": "The learned potential OrbMol-v2 searched each molecule's shapes, conformers and spins. It sought the path from random guesses with the bonds half made, and by drawing the free molecules together, and followed each saddle down on both sides. Isomers of one complex are taken to interconvert freely.", "structures": "The lowest few forms of each molecule and the lowest path's saddles were relaxed in ωB97X-D3(BJ), in def2-TZVP with def2-SVP on C and H. So were that path's intermediates, and the reactants' complex and the deepest one where the potential binds them by over 34 kJ/mol, in one whole spin. That functional also gave the harmonic vibrations (by finite differences), the dipoles, the Mayer bond orders and the Hirshfeld charges, whose free atoms are spherical, spin-restricted Hartree–Fock ones."}, "no_result": "No minimum was found in which Cu(SiH3)2Cl stays as it's written. In ωB97X-D3(BJ) the lowest of its 2 starts relaxed to a form in which a new Si–Si bond has formed. So no path was sought.", "run_times": ["search over shapes, conformers and spins, with the learned potential OrbMol-v2, 3 runs (2 to 10 atoms): 8 to 30 s each on 4 vCPUs (AMD EPYC, Intel Xeon).", "ωB97X-D3(BJ) relaxations and vibrations, and single points in four functionals, in PySCF (2 atoms): 22 s on 16 vCPUs (AMD EPYC).", "ωB97X-D3(BJ) relaxations and vibrations, and single points in four functionals, in PySCF (8 atoms): 60 s on 4 vCPUs (AMD EPYC).", "ωB97X-D3(BJ) relaxations and vibrations, and single points in four functionals, in PySCF (10 atoms): 163 s on 8 vCPUs (AMD EPYC)."]}